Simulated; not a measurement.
{"reaction": "HfCl4 + cyclo[OSiH2OSiH2OSiH2OSiH2] → Hf(OSiH2OSiH2OSiH2OSiH2Cl)Cl3", "site": "cyclo[OSiH2OSiH2OSiH2OSiH2] stands for a siloxane ring of four Si. The surface is silica.", "what": "Exchange, which opens the ring. It breaks Hf–Cl and Si–O, and makes Hf–O and Si–Cl.", "about": "In area-selective deposition, unwanted growth often starts at a few sites or flaws of the surface that should stay bare. This is one first reaction at such a site, of a precursor, a fragment of one, an inhibitor, a co-reactant or a by-product. The second reactant is a small molecule that stands for one site of a surface, and its other groups only cap the bonds that would go on into the solid. It's free in the gas, so it lacks the solid's stiffness, crowding and neighbouring sites, and a cap that bends round and binds can set a value or a trend. Each molecule is taken as a monomer, though some dimerise, as many of Al's do. The entropies and rates are those of two free molecules, so they don't give a chance of sticking to a surface. The reaction was listed by rule, so the same pair may react faster in another way, and its molecules may never have been made. A complex may be held by a cap, and needn't be the lowest. Formulas show which atoms were joined at the start, and no multiple bonds.", "method": {"program": "PySCF 2.15.1, in Gaussian basis sets with density fitting. Elements beyond Kr have scalar-relativistic core potentials, and lighter ones no relativity.", "search": "The learned potential OrbMol-v2 searched each molecule's shapes, conformers and spins. It sought the path from random guesses with the bonds half made, and by drawing the free molecules together, and followed each saddle down on both sides. Isomers of one complex are taken to interconvert freely.", "structures": "The lowest few forms of each molecule and the lowest path's saddles were relaxed in ωB97X-D3(BJ), in def2-TZVP with def2-SVP on C and H. So were that path's intermediates, and the reactants' complex and the deepest one where the potential binds them by over 34 kJ/mol, in one whole spin. That functional also gave the harmonic vibrations (by finite differences), the dipoles, the Mayer bond orders and the Hirshfeld charges, whose free atoms are spherical, spin-restricted Hartree–Fock ones.", "energies": "Single points on those structures in def2-TZVPD, with no counterpoise correction. ωB97M-V is the main method, and each molecule has the spin that is lowest in it. Open shells are unrestricted, and so is a singlet saddle, pair's complex or molecule with a partly filled d shell, where ωB97X-D3(BJ) finds that lower. Those states were tested for stability only in that functional, from which the others start. The d⁰ molecules of Cr, Ru and Os were tested too, unless a doubt says otherwise, but are taken as open shells only where all four functionals prefer that by 8 kJ/mol or more, since exact exchange favours it. Other singlet molecules are restricted and untested. r²SCAN has no exact exchange, and usually puts barriers too low. Spin–orbit coupling is left out, but for the levels of free O, OH and halogen atoms, which are from separate first-order PBE0 runs in our DFT code.", "thermal_terms": "Ideal gases at 1 bar, of rigid rotors with unscaled harmonic vibrations, each in one conformer. The entropy of modes under about 100 cm⁻¹ is damped by Grimme's formula. All the methods share these terms.", "rates": "Transition-state theory from the free reactants over each saddle, with Eckart's tunnelling. That is in series with their meeting, as hard spheres 5 Å across, and with the products' parting, by detailed balance with such a meeting (or for a single product, with its falling apart at kT/h). They're forward rates, in the limit of high pressure, with any complex in a steady state. An error of 10 kJ/mol changes one eightfold at 300 °C. The shared entropies' error can be tenfold too, and isn't in the spread."}, "known_errors": ["Against measurements on small molecules, ωB97M-V missed three of our five marks. Its reaction enthalpies are off by 7 kJ/mol on average (8%) in 27 cases with no transition metal, which passed, and by 20 (24%) in 14 with one, which missed. Its 16 rates of abstraction are off threefold on average, which passed. Its 12 other rates are off twentyfold, and their changes between like cases by 106%, which missed. The worst are its only two of transition metals: Ti(NMe2)4 with NH3 is ten million times too slow, for no known reason, and Fe(CO)4 with H2, which changes spin, 20,000 times too fast. Its 20 activation energies are off by 7 kJ/mol (42%), which missed. In that order CCSD(T), which lacks that Ti case, is off by 6%, 16%, elevenfold, eightfold and 21%. Four more cases have no calculated rate. Nearly all the rates are of silanes and germanes, and none is of Mo, W, Ru, Rh or Ir, nor of an exchange between centres, a silylation, an addition to an oxo or a transfer of O.", "In 47 random cases with a rate, most of them small, a separate search from other random starts gave one over ten times higher in 1 (2%), by 300,000 times, and over ten times lower in 2.", "DFT refines only the potential's lowest saddle for a stage, unless that fails. ", "No site's model was checked against a measurement on a surface. So a small difference between two sites may be chance."], "molecules": {"HfCl4": {"spin": "singlet", "reacting_bonds": ["Hf–Cl 2.31 Å, order 1.17"], "charges_e": ["Hf +0.66"], "dipole_D": 0.0, "symmetry_number": 12}, "cyclo[OSiH2OSiH2OSiH2OSiH2]": {"spin": "singlet", "reacting_bonds": ["Si–O 1.63 Å, order 1.12"], "charges_e": ["Si +0.50"], "dipole_D": 0.0, "symmetry_number": 4}, "Hf(OSiH2OSiH2OSiH2OSiH2Cl)Cl3": {"spin": "singlet", "reacting_bonds": ["Hf–O 1.93 Å, order 0.98", "Si–Cl 2.03 Å, order 1.20"], "charges_e": ["Hf +0.68", "Si +0.40"], "dipole_D": 3.76, "symmetry_number": 1}}, "the_parted_bond_in_the_product": "Hf–Cl 4.84 Å, order 0.00", "reaction_enthalpy_at_298_K_kJ_mol": {"ωB97M-V": -31.4, "PW6B95-D3(BJ)": -28.9, "PBE0-D3(BJ)": -25.2, "r²SCAN-D4": -18.7, "range": "12.7 kJ/mol, 49% of their mean size", "signs": "agree"}, "of_which_zero_point_kJ_mol": 3.7, "reaction_entropy_at_298_K_J_mol_K": -170.3, "ωB97M-V_reaction_free_energy_at_1_bar_kJ_mol": {"100 °C": 32.7, "200 °C": 50.3, "300 °C": 67.7, "400 °C": 84.9}, "paths": [{"whole_spin": "singlet", "tries": 128, "path": "The lowest found. A lower one may exist.", "stages": [{"saddle_between": "the reactants' complex and the product, by descents on the potential, whose saddle is like this one", "imaginary_mode_cm-1": "106i", "enthalpy_over_the_free_reactants_at_298_K_kJ_mol": {"ωB97M-V": 19.1, "PW6B95-D3(BJ)": 12.0, "PBE0-D3(BJ)": 26.3, "r²SCAN-D4": 35.7, "range": "23.7 kJ/mol, 102% of their mean size", "signs": "agree"}, "of_which_zero_point_kJ_mol": 4.0, "entropy_at_298_K_J_mol_K": -201.0, "parting": ["Hf–Cl 2.67 Å, order 0.41", "Si–O 1.88 Å, order 0.66"], "forming": ["Hf–O 2.13 Å, order 0.51", "Si–Cl 2.21 Å, order 0.86"], "other_bonds_between_the_two": ["Hf–O 2.31 Å, order 0.31"], "charge_on_the_first_reactants_atoms_e": 0.01, "structure_Å": "Hf 0.00 0.00 0.00; Cl 2.16 0.88 -1.29; Cl -1.48 1.28 -1.27; Cl -1.44 -1.62 0.93; Cl 0.53 1.35 1.84; O 0.65 -1.31 -1.55; Si 2.45 -1.29 -0.99; H 3.88 -1.05 -0.64; H 2.63 -2.50 -1.84; O 1.77 -1.36 0.57; Si 1.87 -2.49 1.79; H 3.30 -2.69 2.10; H 1.09 -1.96 2.92; O 1.27 -3.89 1.24; Si 0.21 -4.67 0.26; H -1.12 -4.72 0.89; H 0.76 -6.03 0.02; O 0.12 -3.92 -1.19; Si -0.10 -2.66 -2.18; H -1.53 -2.32 -2.31; H 0.53 -2.96 -3.47"}], "lowest_complexes_found": [{"what": "the reactants' complex", "enthalpy_over_the_free_reactants_at_298_K_kJ_mol": {"ωB97M-V": -52.4, "PW6B95-D3(BJ)": -55.6, "PBE0-D3(BJ)": -46.2, "r²SCAN-D4": -39.6, "range": "16.0 kJ/mol, 33% of their mean size", "signs": "agree"}, "entropy_at_298_K_J_mol_K": -179.0, "parting": ["Hf–Cl 2.34 Å, order 1.08", "Si–O 1.70 Å, order 0.89"], "forming": ["Hf–O 2.32 Å, order 0.29", "Si–Cl 3.25 Å, order 0.06"], "charge_on_the_first_reactants_atoms_e": -0.07}]}], "rates": {"°C": [100, 200, 300, 400], "log10_rate_constant_cm3_per_molecule_and_s": {"ωB97M-V": [-19.5, -18.7, -18.1, -17.7], "PW6B95-D3(BJ)": [-18.5, -17.9, -17.5, -17.1], "PBE0-D3(BJ)": [-20.5, -19.5, -18.8, -18.2], "r²SCAN-D4": [-21.9, -20.5, -19.6, -19.0], "range": [3.4, 2.6, 2.1, 1.9]}, "ωB97M-V_log10_chance_per_collision": [-9.9, -9.1, -8.5, -8.1], "ωB97M-V_limited_at_300_°C_by": "a saddle", "ωB97M-V_tunnelling_factor_at_the_highest_saddle": [1.0, 1.0, 1.0, 1.0]}, "doubts": ["Some of these results are doubtful; see the notes after them."], "notes_on_the_results": {"doubts": ["In the product the new group has bent back and binds the metal again (Hf–O 2.35 Å, order 0.25), which lowers its enthalpy and entropy. A surface may not allow that, unless it's by a neighbouring group of the site itself.", "The highest saddle is also held by another of the model's groups (Hf–O 2.31 Å, order 0.31). Unless that is a neighbouring group of the site itself, a surface may not offer it, so the saddle may lie too low."]}, "run_times": ["search over shapes, conformers and spins, with the learned potential OrbMol-v2, 3 runs (5 to 21 atoms): 17 to 186 s each on 4 vCPUs (AMD EPYC, Intel Xeon).", "ωB97X-D3(BJ) relaxations and vibrations, and single points in four functionals, in PySCF (5 atoms): 181 s on 8 vCPUs (AMD EPYC).", "ωB97X-D3(BJ) relaxations and vibrations, and single points in four functionals, in PySCF (16 atoms): 630 s on 16 vCPUs (AMD EPYC).", "ωB97X-D3(BJ) relaxations and vibrations, and single points in four functionals, in PySCF (21 atoms): 5,136 s on 32 vCPUs (AMD EPYC).", "search for a reaction's path, with the learned potential OrbMol-v2, 2 runs (21 atoms): 339 to 569 s each on 16 vCPUs (AMD EPYC, Intel Xeon).", "ωB97X-D3(BJ) saddle search and vibrations, and single points in four functionals, in PySCF (21 atoms): 2,654 s on 32 vCPUs (AMD EPYC).", "ωB97X-D3(BJ) relaxation of a complex, its vibrations, and single points in four functionals, in PySCF (21 atoms): 3,879 s on 32 vCPUs (Intel Xeon)."]}